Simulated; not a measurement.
{"material": "amorphous Al₅₇Si₂₅Sc₁₈ oxide", "family": "silicate, aluminate and oxynitride glasses", "design": {"Al": 57, "Mg": 0, "Sr": 0, "La": 0, "Y": 0, "Sc": 18, "Ta": 0, "Ti": 0, "nitrogen": 0}, "nominal_atomic_percent": {"Al": 21.71, "Si": 9.52, "Sc": 6.86, "O": 61.91}, "method": "One small cell of this glass, which a learned potential quenched from the melt. r²SCAN in the DFT code relaxed the atoms without spin, in a cell whose volume the potential had set, and HSE06 was run on the result. A gap lies between a cell's highest filled and lowest empty levels at Γ, so tail and defect states count. The formation energy is from the elements' crystals and O₂ and N₂ molecules, with no correction. The quench is many orders of magnitude faster than any real melt's, and the glass has no hydrogen or pores, so a deposited film may be denser or lighter. This composition may crystallise or unmix when it is really melted.", "check_against_measurements": "None of these values has been checked against measurements.", "atoms_in_the_cell": {"Al": 18, "O": 50, "Sc": 6, "Si": 7}, "shows_crystalline_order": false, "formation_energy_ev_per_atom": -3.186, "r2scan_gap_ev": 4.511, "hse06_gap_ev": 5.756, "relaxation": {"converged": true, "steps": 8, "energy_change_ev": -0.082, "largest_force_left_ev_per_angstrom": 0.027}, "structure_from_the_learned_potential": {"cubic_cell_side_angstrom": 10.037, "positions_angstrom": {"Al": [[3.548, 6.134, 1.442], [6.498, 2.233, 5.862], [7.602, 3.64, 2.886], [0.12, 9.497, 3.121], [1.481, 7.018, 3.548], [3.496, 8.723, 4.953], [8.425, 6.789, 3.154], [5.18, 9.912, 7.19], [2.752, 9.188, 1.391], [8.536, 7.959, 8.095], [5.284, 6.51, 3.83], [3.302, 2.075, 5.729], [6.672, 6.292, 1.16], [2.772, 8.332, 8.8], [7.838, 9.257, 0.968], [2.003, 1.025, 8.401], [0.808, 9.173, 6.057], [4.406, 2.718, 8.229]], "O": [[0.644, 4.672, 7.105], [2.517, 9.872, 9.8], [7.675, 5.253, 2.246], [9.198, 8.952, 6.77], [3.514, 4.758, 0.376], [1.516, 3.159, 1.347], [9.106, 2.326, 6.714], [0.004, 5.967, 3.417], [9.421, 6.556, 8.473], [6.952, 7.702, 7.29], [4.021, 7.71, 3.682], [5.427, 2.249, 9.558], [5.203, 6.103, 2.081], [7.337, 0.521, 4.355], [0.355, 1.327, 9.091], [3.269, 7.674, 0.588], [4.904, 5.953, 7.383], [1.686, 2.088, 6.754], [9.202, 2.883, 2.633], [3.651, 3.673, 6.704], [7.403, 3.133, 4.583], [2.855, 0.362, 4.816], [5.004, 1.873, 4.968], [8.011, 1.969, 9.998], [6.926, 7.077, 4.213], [6.392, 0.277, 1.21], [2.781, 2.662, 9.092], [0.381, 3.41, 4.895], [2.422, 5.71, 2.771], [0.23, 0.277, 4.771], [2.695, 2.655, 3.954], [9.122, 0.049, 1.797], [6.369, 2.63, 2.047], [7.726, 7.641, 1.617], [3.74, 0.411, 2.408], [8.201, 9.21, 9.285], [6.729, 0.814, 7.063], [6.244, 6.596, 9.551], [3.976, 1.171, 7.388], [5.989, 3.526, 7.03], [1.252, 0.884, 2.516], [1.984, 6.854, 8.233], [5.036, 5.146, 4.887], [9.089, 8.288, 3.906], [1.01, 4.769, 9.574], [1.8, 7.947, 5.121], [1.918, 9.458, 7.433], [5.084, 9.053, 5.674], [4.633, 8.464, 8.264], [1.462, 8.45, 2.466]], "Sc": [[5.717, 0.984, 3.267], [7.512, 8.73, 5.277], [8.589, 1.004, 8.239], [9.069, 1.869, 4.523], [1.071, 4.116, 3.132], [9.981, 1.763, 1.017]], "Si": [[0.787, 5.786, 8.319], [2.243, 3.846, 0.065], [6.516, 1.83, 0.588], [0.485, 3.184, 6.501], [4.931, 4.667, 6.396], [5.671, 7.131, 8.161], [2.592, 1.154, 3.368]]}}, "structure_relaxed_by_dft": {"cubic_cell_side_angstrom": 10.037, "positions_angstrom": {"Al": [[3.559, 6.121, 1.436], [6.479, 2.304, 5.92], [7.587, 3.631, 2.902], [0.126, 9.495, 3.112], [1.485, 7.018, 3.539], [3.482, 8.715, 4.954], [8.439, 6.767, 3.134], [5.195, 9.93, 7.171], [2.778, 9.178, 1.384], [8.53, 7.951, 8.087], [5.283, 6.515, 3.831], [3.295, 2.09, 5.728], [6.67, 6.286, 1.151], [2.782, 8.328, 8.804], [7.837, 9.246, 0.952], [2.007, 1.024, 8.396], [0.804, 9.152, 6.053], [4.4, 2.736, 8.251]], "O": [[0.656, 4.669, 7.118], [2.525, 9.867, 9.793], [7.665, 5.237, 2.24], [9.199, 8.925, 6.759], [3.525, 4.754, 0.358], [1.514, 3.163, 1.351], [9.115, 2.33, 6.717], [0.016, 5.95, 3.4], [9.416, 6.553, 8.488], [6.953, 7.696, 7.275], [4.013, 7.706, 3.677], [5.44, 2.263, 9.572], [5.209, 6.09, 2.087], [7.336, 0.438, 4.275], [0.353, 1.322, 9.093], [3.281, 7.66, 0.584], [4.86, 5.997, 7.376], [1.678, 2.081, 6.745], [9.187, 2.889, 2.656], [3.619, 3.706, 6.715], [7.391, 3.098, 4.592], [2.853, 0.371, 4.8], [5.016, 1.891, 4.996], [8.026, 1.956, 10.024], [6.937, 7.058, 4.194], [6.393, 0.264, 1.202], [2.773, 2.663, 9.1], [0.384, 3.408, 4.894], [2.425, 5.706, 2.762], [0.204, 0.254, 4.779], [2.712, 2.667, 3.954], [9.133, 0.032, 1.776], [6.381, 2.607, 2.056], [7.735, 7.625, 1.601], [3.727, 0.421, 2.406], [8.191, 9.215, 9.265], [6.732, 0.854, 7.053], [6.228, 6.595, 9.546], [3.987, 1.192, 7.394], [5.949, 3.573, 7.075], [1.227, 0.909, 2.544], [1.987, 6.856, 8.231], [5.031, 5.148, 4.895], [9.109, 8.258, 3.885], [1.016, 4.787, 9.591], [1.801, 7.93, 5.125], [1.915, 9.458, 7.429], [5.056, 9.06, 5.677], [4.651, 8.49, 8.271], [1.474, 8.457, 2.465]], "Sc": [[5.723, 0.988, 3.309], [7.563, 8.698, 5.235], [8.597, 1.006, 8.254], [9.08, 1.871, 4.524], [1.084, 4.127, 3.129], [9.968, 1.765, 1.032]], "Si": [[0.787, 5.788, 8.33], [2.242, 3.853, 0.07], [6.518, 1.811, 0.598], [0.487, 3.192, 6.498], [4.891, 4.698, 6.407], [5.676, 7.152, 8.15], [2.589, 1.169, 3.364]]}}, "run_times": ["a learned potential's quench at 7 K/ps in LAMMPS, 4 melts to a run, 4 runs (399 atoms): 3,252 to 3,476 s each on 4 vCPUs (AMD EPYC).", "a learned potential's quench of 6 small cells in LAMMPS (79 atoms): 148 s on 4 vCPUs (AMD EPYC).", "r²SCAN relaxation, 6 runs (79 to 81 atoms): 15 to 41 s each on 16 vCPUs (AMD EPYC, Intel Xeon).", "r²SCAN single point, 6 runs (79 to 81 atoms): 5 to 11 s each on 16 vCPUs (AMD EPYC, Intel Xeon).", "HSE06 single point, 6 runs (79 to 81 atoms): 11 to 21 s each on 16 vCPUs (AMD EPYC, Intel Xeon)."]}